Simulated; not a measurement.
{"series": "The wires of Mo2N (fcc metal with ordered N in half of its octahedral holes) along [001]", "what_changes": "the diameter, and with it the cross-section's shape and any surplus element", "about": "These values are gathered from the members' own records, and the series may have further members that aren't given here. A pair of members is compared in the methods that have both. The methods disagree on it if two put it in opposite orders, each by more than any stated margin, and it's otherwise too close to tell if one is within that margin. Signs are counted likewise. A percentage is null where the mean size is within the margin. Agreement between methods doesn't show that they're right.", "quantities": [{"quantity": "the ballistic conductance per area along [001], in 1/(fΩ m²)", "methods_and_checks": [{"for": ["0.48 nm, of Mo8N4"], "about": "Plane-wave DFT in VASP, for perfect, free-standing cuts through the crystal, relaxed in r²SCAN in their shortest repeat, and scaled to each other method's lattice. Sizes are nominal. The ballistic conductance counts the open channels at 300 K, and isn't a resistivity. It hasn't been checked against measurements."}, {"for": ["0.59 nm, of Mo12N6"], "about": "Plane-wave DFT in VASP, for perfect, free-standing cuts through the crystal, relaxed in r²SCAN in their shortest repeat, and scaled to each other method's lattice. PBEsol+SOC has spin–orbit coupling. Sizes are nominal. The ballistic conductance counts the open channels at 300 K, and isn't a resistivity. It hasn't been checked against measurements."}], "members": [{"member": "0.48 nm, of Mo8N4", "note": "It has moments in r²SCAN, unlike the bulk in these runs. r²SCAN tends to overestimate a metal's moments, so they may be too large or spurious.", "r²SCAN": 0.89, "PBEsol": 1.22, "RPBE": 1.16}, {"member": "0.59 nm, of Mo12N6", "note": "In r²SCAN, PBEsol, RPBE and PBEsol+SOC it has a gap, so only thermal carriers conduct, and their number is very unsure, as these functionals usually underestimate gaps. The work function is then counted from within that gap.", "r²SCAN": 0.0109, "PBEsol": 0.0497, "RPBE": 0.0387, "PBEsol+SOC": 0.0565}], "agreement": {"margin": 0.03, "all methods": {"on_each_member's_sign": {"agree": 1, "disagree": 0, "too_close_to_tell": 1}, "on_each_pair's_order": {"agree": 1, "disagree": 0}}, "PBEsol against r²SCAN": {"on_each_member's_sign": {"agree": 1, "disagree": 0, "too_close_to_tell": 1}, "on_each_pair's_order": {"agree": 1, "disagree": 0}, "mean_difference": 0.184, "mean_absolute_difference_as_percent_of_the_mean_size": 40.9, "mean_absolute_difference_in_changes_between_members_as_percent_of_their_mean_size": 33.1}, "RPBE against r²SCAN": {"on_each_member's_sign": {"agree": 1, "disagree": 0, "too_close_to_tell": 1}, "on_each_pair's_order": {"agree": 1, "disagree": 0}, "mean_difference": 0.149, "mean_absolute_difference_as_percent_of_the_mean_size": 33.1, "mean_absolute_difference_in_changes_between_members_as_percent_of_their_mean_size": 27.6}}}, {"quantity": "the excess energy over the bulk and any surplus element, for the nominal surface, in J/m²", "methods_and_checks": [{"for": ["0.48 nm, of Mo8N4"], "about": "Plane-wave DFT in VASP, for perfect, free-standing cuts through the crystal, relaxed in r²SCAN in their shortest repeat, and scaled to each other method's lattice. Sizes are nominal. The ballistic conductance counts the open channels at 300 K, and isn't a resistivity. It hasn't been checked against measurements."}, {"for": ["0.59 nm, of Mo12N6"], "about": "Plane-wave DFT in VASP, for perfect, free-standing cuts through the crystal, relaxed in r²SCAN in their shortest repeat, and scaled to each other method's lattice. PBEsol+SOC has spin–orbit coupling. Sizes are nominal. The ballistic conductance counts the open channels at 300 K, and isn't a resistivity. It hasn't been checked against measurements."}], "members": [{"member": "0.48 nm, of Mo8N4", "note": "It has moments in r²SCAN, unlike the bulk in these runs. r²SCAN tends to overestimate a metal's moments, so they may be too large or spurious.", "r²SCAN": 2.53, "PBEsol": 2.74, "RPBE": 2.08}, {"member": "0.59 nm, of Mo12N6", "note": "In r²SCAN, PBEsol, RPBE and PBEsol+SOC it has a gap, so only thermal carriers conduct, and their number is very unsure, as these functionals usually underestimate gaps. The work function is then counted from within that gap.", "r²SCAN": 2.52, "PBEsol": 2.75, "RPBE": 2.08}], "agreement": {"margin": 0.03, "all methods": {"on_each_member's_sign": {"agree": 2, "disagree": 0}, "on_each_pair's_order": {"agree": 0, "disagree": 0, "too_close_to_tell": 1}}, "PBEsol against r²SCAN": {"on_each_member's_sign": {"agree": 2, "disagree": 0}, "on_each_pair's_order": {"agree": 0, "disagree": 0, "too_close_to_tell": 1}, "mean_difference": 0.22, "mean_absolute_difference_as_percent_of_the_mean_size": 8.7, "mean_absolute_difference_in_changes_between_members_as_percent_of_their_mean_size": null}, "RPBE against r²SCAN": {"on_each_member's_sign": {"agree": 2, "disagree": 0}, "on_each_pair's_order": {"agree": 0, "disagree": 0, "too_close_to_tell": 1}, "mean_difference": -0.445, "mean_absolute_difference_as_percent_of_the_mean_size": 17.6, "mean_absolute_difference_in_changes_between_members_as_percent_of_their_mean_size": null}}}]}